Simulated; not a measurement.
{"material": "Pna2₁ MgGeN₂(100) on Pmc2₁ ScAlN₂(010) [wurtzite (10-10)]", "family": "junctions of semiconductors and insulators", "design": {"substrate": "ScAlN2", "film": "MgGeN2", "fit": 1}, "method": "One abrupt interface between two stoichiometric slabs in vacuum, at 0 K, with the film strained to the substrate. Indices are on the axes of each space group's standard setting. Each crystal was relaxed beforehand in r²SCAN+rVV10 in VASP. The learned potential PET-MAD ranked its faces and endings, and with D3 chose the arrangement, and but for magnetic metals and some other magnets set the film's thinning and inner displacements and each slab's far face, which DFT holds as they are. r²SCAN+rVV10 in our DFT code (PAW, 480 eV, dipole correction) relaxed up to 6 Å on each side of the interface, and the same atoms of each slab alone, for up to three pairs of endings. The values are those of the pair with the highest work of separation less the cost of its two cuts, which is the potential's less what the bare slabs gain in DFT. Band edges are those of the unstrained bulk crystals in HSE06, plus any spin–orbit shift from r²SCAN in VASP, lined up by the atoms' potentials in each slab's middle, and followed to the interface along any field there.", "check_against_measurements": {"summary": "The valence offsets were compared with published measurements on 103 pairs, whatever face was measured, and the conduction offsets on 40, many of them derived from measured gaps. They were 0.91 and 0.93 eV off (root mean square). Half of the valence offsets were within 0.38 eV, but 19 missed by over 1 eV, and the worst by 3.9 eV. Sorted afterwards, those with a face that is said to be made neutral by a partly filled plane, or with a warning of a field, did no better than predicting no change, and those with a gap of over 6 eV were about 1.2 eV off. The work and the dipole are unchecked. About a fifth of the library was added after this comparison: most of its magnets, ordered alloys and semimetals, every crystal of over 24 atoms, and those with Pr, Nd or a noble gas.", "properties": {"valence offset": {"bar": "missed, with a mean error in a change of 0.92 eV, against a bar of 0.35 and 1.76 for predicting no change", "least_change_taken_as_resolved": "0.95 eV"}, "conduction offset": {"bar": "missed, with a mean error in a change of 0.70 eV, against a bar of 0.35 and 1.42 for predicting no change", "least_change_taken_as_resolved": "0.95 eV"}}}, "warnings": ["Under this face, ScAlN₂'s ordered cell has planes with unlike shares of Sc and Al, where a random alloy's are alike. So its bare levels and the values belong to this ordering and ending, and needn't be the alloy's.", "ScAlN₂ is a small ordered cell, which stands for a crystal whose mixed atoms are usually disordered. Its gap and band edges may differ from a random one's by a few tenths of an eV.", "Nothing tests how far the two crystals would react in time, or whether this interface could be grown. Other faces, endings or oxygen contents can give very different values."], "substrate": {"formula": "ScAlN2", "space_group": "Pmc2_1", "lattice_lengths_A": [3.322, 5.916, 4.934], "face": "(010)", "cells_in_the_ending": 1, "outer_planes_before_relaxing": "ScN, AlN at 1.0 Å, AlN at 2.8 Å", "on_the_relaxed_bare_face": "each element's outermost atom lies at a depth of 0.0 Å for Sc, 0.0 Å for N and 0.9 Å for Al", "hse06_gap_eV": 4.21, "r2scan_rvv10_gap_without_spin_orbit_coupling_eV": 3.37, "spin_orbit_coupling_included": false, "bare_ionisation_energy_eV": 4.51, "bare_electron_affinity_eV": 0.3}, "film": {"formula": "MgGeN2", "space_group": "Pna2_1", "lattice_lengths_A": [5.491, 6.593, 5.162], "face": "(100)", "cells_in_the_ending": 1, "outer_planes_before_relaxing": "MgGeN₂, MgGeN₂ at 1.0 Å, MgGeN₂ at 2.9 Å", "on_the_relaxed_bare_face": "each element's outermost atom lies at a depth of 0.0 Å for N, 0.1 Å for Mg and 0.5 Å for Ge", "note": "The lattice lengths are the unstrained crystal's, and the bare levels the strained film's.", "hse06_gap_eV": 4.17, "r2scan_rvv10_gap_without_spin_orbit_coupling_eV": 3.33, "spin_orbit_coupling_included": true, "bare_ionisation_energy_eV": 6.32, "bare_electron_affinity_eV": 2.16}, "fit": "1 cell of MgGeN₂(100) on 2 of ScAlN₂(010), with [001] along [001], in 32.8 Å² and 120 atoms; the film is strained by +0.8% and −4.4% in the plane and +1.1% along its normal", "values": {"valence_offset_eV": 0.11, "conduction_offset_eV": 0.07, "work_of_separation_J_per_m2": 3.82, "shortest_distance_across_A": 1.94, "interface_dipole_eV": 1.92, "alignment": "between types I and II, as the two conduction edges are nearly level"}, "standard_errors": {}, "definitions": {"valence_offset_eV": "The film's valence edge less the substrate's.", "conduction_offset_eV": "The film's conduction edge less the substrate's.", "work_of_separation_J_per_m2": "The energy to part the interface into two relaxed slabs, with the film still strained.", "shortest_distance_across_A": "The shortest distance between an atom of the substrate and one of the film.", "interface_dipole_eV": "How far joining raises the film's levels against the substrate's, from where a common vacuum level puts them."}, "search": ["the learned potential PET-MAD, with D3's dispersion, relaxed 32 placings, and has a work of separation of 3.97 J/m² for this one", "ScAlN₂ ends, before relaxing and in one cell of its face, in ScN, AlN at 1.0 Å, AlN at 2.8 Å", "MgGeN₂ ends, before relaxing and in one cell of its face, in MgGeN₂, MgGeN₂ at 1.0 Å, MgGeN₂ at 2.9 Å", "ScAlN₂'s indices are on its ordered cell's axes, and its (010) is the (10-10) face of its parent wurtzite"], "other_endings": [], "bonding": "shortest distance across 1.94 Å (Ge–N, the film's atom first); contacts within 1.17 times their covalent radii and 0.7 Å of both atoms' shortest: Ge–N 3.1 per nm² at 1.94 Å, N–Sc 6.1 per nm² at 2.05–2.13 Å, Mg–N 3.1 per nm² at 2.07 Å", "structure": {"cell_A": [[0.0, 4.934, 0.0], [-6.643, 0.0, 0.0], [0.0, 0.0, 56.0]], "symbols": "Sc N Al N N Al N Sc Sc N Al N N Al N Sc Sc N Al N N Al N Sc Sc N Al N N Al N Sc Sc N Al N N Al N Sc Sc N Al N N Al N Sc Sc N Al N N Al N Sc Sc N Al N N Al N Sc N Mg Ge N N Ge Mg N N Mg Ge N N Ge Mg N N Mg Ge N N Ge Mg N N Mg Ge N N Ge Mg N N Mg Ge N N Ge Mg N N Mg Ge N N Ge Mg N N Mg Ge N N Ge Mg N", "substrate_atoms": 64, "positions_from_the_learned_potential_A": [[-3.33, 4.9, 7.46], [-3.33, 2.86, 7.48], [-1.67, 2.43, 8.32], [-1.67, 0.51, 8.46], [-1.67, 2.97, 10.13], [-1.67, 4.84, 10.25], [-3.33, 0.31, 11.16], [-3.33, 2.47, 11.2], [-3.32, 0.0, 13.27], [-3.32, 2.77, 13.32], [-1.66, 2.38, 14.25], [-1.66, 0.5, 14.37], [-1.66, 2.96, 16.02], [-1.66, 4.84, 16.14], [-3.32, 0.31, 17.07], [-3.32, 2.47, 17.11], [-3.32, 0.0, 19.19], [-3.32, 2.77, 19.24], [-1.66, 2.38, 20.16], [-1.66, 0.5, 20.28], [-1.66, 2.96, 21.93], [-1.66, 4.84, 22.05], [-3.32, 0.31, 22.98], [-3.32, 2.47, 23.03], [-3.31, 0.01, 25.1], [-3.31, 2.77, 25.15], [-1.64, 2.38, 26.04], [-1.63, 0.51, 26.18], [-1.61, 2.98, 27.8], [-1.68, 4.85, 27.95], [-3.31, 0.32, 28.79], [-3.3, 2.44, 28.85], [-0.01, 4.9, 7.46], [-0.01, 2.86, 7.48], [-4.99, 2.43, 8.32], [-4.99, 0.51, 8.46], [-4.99, 2.97, 10.13], [-4.99, 4.84, 10.25], [-0.0, 0.31, 11.16], [-0.0, 2.47, 11.2], [0.0, 0.0, 13.27], [0.0, 2.77, 13.32], [-4.98, 2.38, 14.25], [-4.98, 0.5, 14.37], [-4.98, 2.96, 16.02], [-4.98, 4.84, 16.14], [0.0, 0.31, 17.07], [0.0, 2.47, 17.11], [0.0, 0.0, 19.19], [0.0, 2.77, 19.24], [-4.98, 2.38, 20.16], [-4.98, 0.5, 20.28], [-4.98, 2.96, 21.93], [-4.98, 4.84, 22.05], [0.0, 0.31, 22.98], [0.0, 2.47, 23.03], [-6.63, 4.93, 25.08], [-6.63, 2.78, 25.13], [-4.98, 2.38, 26.06], [-4.99, 0.5, 26.18], [-5.0, 2.97, 27.83], [-4.94, 4.84, 27.95], [-6.61, 0.31, 29.0], [-0.0, 2.48, 28.9], [-5.07, 0.36, 48.54], [-4.98, 2.38, 48.48], [-1.63, 2.25, 47.99], [-1.55, 0.53, 48.25], [-0.08, 3.03, 47.64], [-6.53, 4.89, 47.63], [-3.39, 4.9, 47.56], [-3.22, 2.85, 47.41], [-6.54, 0.37, 45.75], [-6.64, 2.45, 45.62], [-3.34, 2.36, 45.56], [-3.46, 0.54, 45.53], [-4.87, 3.02, 44.84], [-5.02, 4.86, 44.78], [-1.65, 4.91, 44.73], [-1.8, 2.84, 44.64], [-5.11, 0.38, 42.97], [-4.98, 2.45, 42.88], [-1.68, 2.38, 42.83], [-1.55, 0.54, 42.75], [-0.14, 3.02, 42.08], [-6.64, 4.85, 42.01], [-3.35, 4.91, 41.94], [-3.2, 2.84, 41.86], [-6.53, 0.37, 40.2], [-0.03, 2.44, 40.12], [-3.32, 2.38, 40.05], [-3.46, 0.55, 39.98], [-4.88, 3.01, 39.31], [-5.01, 4.84, 39.23], [-1.66, 4.91, 39.18], [-1.79, 2.85, 39.09], [-5.11, 0.38, 37.42], [-4.98, 2.45, 37.33], [-1.68, 2.38, 37.28], [-1.55, 0.54, 37.2], [-0.14, 3.02, 36.53], [-6.64, 4.85, 36.46], [-3.35, 4.91, 36.39], [-3.2, 2.84, 36.31], [-6.53, 0.38, 34.66], [-0.02, 2.44, 34.58], [-3.32, 2.38, 34.51], [-3.47, 0.55, 34.41], [-4.88, 3.01, 33.79], [-5.02, 4.84, 33.67], [-1.65, 4.9, 33.64], [-1.77, 2.83, 33.57], [-5.15, 0.37, 31.85], [-4.99, 2.44, 31.83], [-1.73, 2.38, 31.77], [-1.55, 0.54, 31.68], [-0.15, 3.0, 30.97], [-0.04, 4.85, 30.88], [-3.35, 4.91, 30.82], [-3.24, 2.82, 30.87]], "relaxed_positions_A": [[-3.33, 4.9, 7.46], [-3.33, 2.86, 7.48], [-1.67, 2.43, 8.32], [-1.67, 0.51, 8.46], [-1.67, 2.97, 10.13], [-1.67, 4.84, 10.25], [-3.33, 0.31, 11.16], [-3.33, 2.47, 11.2], [-3.32, 0.0, 13.27], [-3.32, 2.77, 13.32], [-1.66, 2.38, 14.25], [-1.66, 0.5, 14.37], [-1.66, 2.96, 16.02], [-1.66, 4.84, 16.14], [-3.32, 0.31, 17.07], [-3.32, 2.47, 17.11], [-3.32, 0.0, 19.19], [-3.32, 2.77, 19.24], [-1.66, 2.38, 20.16], [-1.66, 0.5, 20.28], [-1.66, 2.96, 21.93], [-1.66, 4.84, 22.05], [-3.32, 0.31, 22.98], [-3.32, 2.47, 23.03], [-3.31, 0.01, 25.11], [-3.31, 2.78, 25.15], [-1.64, 2.38, 26.05], [-1.63, 0.5, 26.19], [-1.61, 2.97, 27.81], [-1.68, 4.84, 27.97], [-3.32, 0.33, 28.8], [-3.3, 2.44, 28.87], [-0.01, 4.9, 7.46], [-0.01, 2.86, 7.48], [-4.99, 2.43, 8.32], [-4.99, 0.51, 8.46], [-4.99, 2.97, 10.13], [-4.99, 4.84, 10.25], [-0.0, 0.31, 11.16], [-0.0, 2.47, 11.2], [0.0, 0.0, 13.27], [0.0, 2.77, 13.32], [-4.98, 2.38, 14.25], [-4.98, 0.5, 14.37], [-4.98, 2.96, 16.02], [-4.98, 4.84, 16.14], [0.0, 0.31, 17.07], [0.0, 2.47, 17.11], [0.0, 0.0, 19.19], [0.0, 2.77, 19.24], [-4.98, 2.38, 20.16], [-4.98, 0.5, 20.28], [-4.98, 2.96, 21.93], [-4.98, 4.84, 22.05], [0.0, 0.31, 22.98], [0.0, 2.47, 23.03], [-6.63, 4.93, 25.09], [-6.63, 2.78, 25.13], [-4.99, 2.38, 26.07], [-4.99, 0.5, 26.19], [-5.01, 2.97, 27.83], [-4.94, 4.84, 27.96], [-6.61, 0.3, 29.0], [-0.01, 2.48, 28.92], [-5.07, 0.36, 48.57], [-4.98, 2.38, 48.5], [-1.63, 2.26, 48.02], [-1.55, 0.53, 48.28], [-0.09, 3.03, 47.67], [-6.54, 4.89, 47.66], [-3.39, 4.9, 47.59], [-3.22, 2.85, 47.44], [-6.55, 0.37, 45.77], [-6.64, 2.45, 45.64], [-3.35, 2.37, 45.59], [-3.46, 0.54, 45.56], [-4.87, 3.03, 44.86], [-5.02, 4.87, 44.81], [-1.66, 4.91, 44.76], [-1.8, 2.84, 44.67], [-5.12, 0.38, 43.0], [-4.98, 2.45, 42.91], [-1.69, 2.38, 42.86], [-1.56, 0.54, 42.78], [-0.14, 3.02, 42.11], [-6.64, 4.85, 42.04], [-3.35, 4.91, 41.97], [-3.21, 2.84, 41.89], [-6.53, 0.37, 40.23], [-0.03, 2.45, 40.14], [-3.32, 2.38, 40.08], [-3.47, 0.55, 40.0], [-4.88, 3.01, 39.33], [-5.01, 4.84, 39.26], [-1.66, 4.91, 39.2], [-1.8, 2.85, 39.11], [-5.12, 0.38, 37.45], [-4.98, 2.45, 37.36], [-1.69, 2.38, 37.31], [-1.56, 0.54, 37.23], [-0.14, 3.02, 36.56], [-6.64, 4.85, 36.49], [-3.35, 4.91, 36.42], [-3.21, 2.84, 36.34], [-6.53, 0.38, 34.68], [-0.02, 2.44, 34.61], [-3.32, 2.38, 34.53], [-3.47, 0.54, 34.44], [-4.88, 3.01, 33.81], [-5.02, 4.85, 33.69], [-1.66, 4.91, 33.66], [-1.77, 2.84, 33.6], [-5.15, 0.37, 31.86], [-4.99, 2.44, 31.85], [-1.73, 2.37, 31.79], [-1.56, 0.53, 31.69], [-0.15, 3.0, 30.98], [-0.04, 4.85, 30.9], [-3.34, 4.91, 30.83], [-3.24, 2.82, 30.88]], "largest_force_eV_per_A": 0.039}, "run_times": ["structure search with the learned potential PET-MAD and D3 (120 atoms): 343 s on 16 vCPUs (AMD EPYC).", "r²SCAN+rVV10 potentials and edges of a bulk crystal in our DFT code, 2 runs (8 to 16 atoms): 4 to 9 s each on 16 vCPUs (AMD EPYC).", "HSE06 band edges of a bulk crystal in our DFT code, 2 runs (8 to 16 atoms): 5 to 14 s each on 16 vCPUs (AMD EPYC).", "r²SCAN+rVV10 relaxation of a slab in our DFT code, 3 runs (56 to 120 atoms): 72 to 294 s each on 16 vCPUs (AMD EPYC).", "r²SCAN+rVV10 single point of a slab in our DFT code, 3 runs (56 to 120 atoms): 18 to 119 s each on 16 vCPUs (AMD EPYC)."]}